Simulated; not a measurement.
{"formula": "Sr2Al2GeO7", "space_group": "P2_1", "property": "phonon spectrum", "method": {"name": "harmonic phonons by finite displacements in r²SCAN", "program": "The DFT code for the forces and phonopy 4.13 for the interpolation, with our own scripts for the force constants and sums", "known_error": "In our tests of r²SCAN on insulators without moments, the highest optical frequency at Γ, without any longitudinal shift, was typically 1.3% from the measured one (91 crystals) and the entropy at 298 K 1.2% (62), with nine in ten within about 6 and 4%, but one soft polar mode was 30% too low."}, "notes": ["The force constants are from frozen waves at 8 distinct wavevectors, on a superlattice that is at least 10 Å across.", "The LO–TO splitting is from Born charges and ε∞ found by perturbation theory with r²SCAN.", "The optical frequencies at Γ are without the shift of the longitudinal modes.", "The sums over the modes are given whether or not the crystal survives to each temperature, and leave out anharmonicity and thermal expansion.", "An instability between the calculated wavevectors could be missed, as could a weak one to a uniform strain.", "The Debye temperature is that of a Debye spectrum with the same mean frequency, and can lie far from the usual one, which rests on the sound waves.", "The dispersion's lines are in the reciprocal axes of the conventional cell, and run from Γ up to the wave that doubles the primitive cell. A point with * is interpolated, which is least sure for the lowest branches, and can make a real mode imaginary. At ζ = 0 the longitudinal modes have their shift for that direction.", "Wavevectors q are in the reciprocal axes of the conventional cell.", "The remaining notes are on the crystal's structure and ground state.", "The gap in r²SCAN is typically 20 to 30% too narrow, by our tests."], "structure": {"cell": {"a": 5.337, "b": 7.921, "c": 7.93, "beta": 90.72}, "sites": [["Sr", "2a", 0.0058, 0, 0.3988], ["Sr", "2a", 0.0176, 0.3219, 0.0749], ["Al", "2a", 0.4681, 0.5225, 0.8949], ["Al", "2a", 0.4991, 0.6673, 0.25], ["Ge", "2a", 0.4644, 0.8097, 0.6082], ["O", "2a", 0.2101, 0.0236, 0.111], ["O", "2a", 0.2135, 0.3069, 0.3924], ["O", "2a", 0.3114, 0.7452, 0.4184], ["O", "2a", 0.3182, 0.335, 0.8236], ["O", "2a", 0.3187, 0.0051, 0.6519], ["O", "2a", 0.3237, 0.5744, 0.0874], ["O", "2a", 0.3295, 0.6747, 0.7572]], "relaxed_in": "r²SCAN", "starting_structure": "a guess, made by putting other elements into another crystal's structure, and relaxing or resizing it with learned potentials"}, "values": {"has_imaginary_modes": false, "highest_frequency_cm-1": 903, "optical_frequencies_at_gamma_cm-1": [73, 89, 90, 100, 117, 119, 129, 137, 143, 147, 148, 148, 171, 180, 181, 188, 194, 195, 201, 206, 217, 224, 242, 246, 249, 256, 259, 270, 282, 284, 291, 291, 318, 320, 340, 342, 344, 360, 361, 400, 412, 415, 457, 468, 472, 532, 545, 562, 570, 591, 591, 600, 633, 644, 655, 738, 760, 776, 777, 778, 781, 790, 794, 801, 830, 832, 837, 896, 896], "highest_longitudinal_frequency_at_gamma_cm-1": 903, "frequencies_at_zone_boundary_cm-1": {"q = (0, 0, 1/2)": [55, 66, 71, 72, 94, 98, 111, 112, 119, 123, 132, 135, 144, 147, 165, 169, 174, 175, 190, 191, 196, 197, 227, 228, 232, 238, 244, 244, 255, 260, 271, 276, 284, 289, 297, 303, 303, 304, 354, 367, 382, 383, 416, 417, 440, 456, 467, 469, 544, 551, 561, 561, 599, 599, 610, 620, 636, 657, 737, 770, 778, 778, 781, 788, 792, 801, 823, 830, 843, 868, 896, 897], "q = (0, 1/2, 0)": [59, 59, 72, 72, 98, 98, 110, 110, 119, 119, 136, 136, 147, 147, 168, 168, 175, 175, 190, 190, 201, 201, 215, 215, 237, 237, 245, 245, 261, 261, 271, 271, 287, 287, 298, 298, 306, 306, 367, 367, 377, 377, 416, 416, 454, 454, 462, 462, 546, 546, 562, 562, 596, 596, 621, 621, 646, 646, 750, 750, 777, 777, 786, 786, 796, 796, 833, 833, 850, 850, 898, 898], "q = (1/2, 0, 0)": [70, 72, 84, 97, 97, 101, 106, 108, 109, 118, 124, 134, 142, 150, 154, 157, 158, 169, 171, 178, 183, 201, 217, 221, 227, 231, 246, 246, 252, 260, 272, 275, 282, 292, 301, 309, 316, 335, 338, 345, 360, 362, 414, 422, 429, 441, 465, 469, 529, 555, 556, 578, 590, 592, 604, 627, 660, 660, 741, 758, 775, 778, 792, 794, 797, 810, 819, 829, 833, 881, 884, 890], "q = (1/2, 0, 1/2)": [75, 84, 91, 97, 102, 103, 112, 116, 122, 122, 127, 128, 136, 137, 151, 155, 162, 169, 180, 188, 188, 191, 208, 218, 229, 231, 242, 244, 259, 259, 260, 269, 282, 284, 302, 309, 312, 313, 351, 353, 369, 373, 420, 424, 436, 436, 453, 457, 547, 549, 560, 563, 595, 597, 616, 621, 644, 672, 739, 770, 776, 778, 786, 792, 800, 820, 830, 837, 840, 863, 876, 883], "q = (0, 1/2, 1/2)": [77, 77, 89, 89, 93, 93, 100, 100, 116, 116, 128, 128, 150, 150, 159, 159, 170, 170, 193, 193, 207, 207, 215, 215, 236, 236, 254, 254, 258, 258, 276, 276, 282, 282, 298, 298, 303, 303, 346, 346, 399, 399, 424, 424, 442, 442, 458, 458, 548, 548, 560, 560, 604, 604, 619, 619, 643, 643, 748, 748, 776, 776, 785, 785, 796, 796, 832, 832, 867, 867, 885, 885], "q = (1/2, 1/2, 1/2)": [78, 78, 87, 87, 97, 97, 111, 111, 119, 119, 132, 132, 142, 142, 160, 160, 170, 170, 185, 185, 199, 199, 209, 209, 226, 226, 241, 241, 253, 253, 266, 266, 284, 284, 295, 295, 320, 320, 347, 347, 396, 396, 416, 416, 436, 436, 442, 442, 540, 540, 563, 563, 610, 610, 616, 616, 655, 655, 749, 749, 783, 783, 793, 793, 809, 809, 835, 835, 856, 856, 872, 872], "q = (1/2, 1/2, 0)": [79, 79, 92, 92, 105, 105, 115, 115, 122, 122, 128, 128, 140, 140, 148, 148, 173, 173, 177, 177, 192, 192, 210, 210, 235, 235, 241, 241, 259, 259, 266, 266, 277, 277, 305, 305, 313, 313, 361, 361, 368, 368, 416, 416, 442, 442, 452, 452, 546, 546, 561, 561, 599, 599, 618, 618, 658, 658, 748, 748, 784, 784, 787, 787, 813, 813, 830, 830, 855, 855, 879, 879]}, "dispersion_cm-1": {"(ζ, 0, 0)": {"ζ = 0": [0, 0, 0, 73, 89, 90, 100, 117, 119, 129, 137, 143, 147, 148, 149, 171, 181, 187, 190, 194, 195, 204, 217, 224, 233, 243, 246, 253, 258, 259, 270, 282, 289, 291, 298, 318, 320, 340, 342, 344, 360, 361, 400, 412, 415, 457, 469, 472, 532, 545, 565, 570, 591, 599, 599, 633, 655, 661, 738, 760, 777, 777, 780, 781, 790, 794, 830, 832, 837, 883, 896, 896], "ζ = 1/4*": [46, 48, 74, 89, 97, 98, 102, 110, 114, 120, 133, 136, 139, 148, 155, 158, 165, 176, 181, 184, 196, 204, 219, 221, 229, 240, 246, 250, 255, 260, 270, 277, 288, 292, 301, 313, 319, 338, 341, 344, 360, 362, 405, 417, 421, 451, 467, 471, 530, 548, 562, 574, 590, 596, 603, 630, 657, 660, 739, 759, 775, 778, 787, 789, 793, 801, 824, 830, 835, 883, 890, 892], "ζ = 1/2": [70, 72, 84, 97, 97, 101, 106, 108, 109, 118, 124, 134, 142, 150, 154, 157, 158, 169, 171, 178, 183, 201, 217, 221, 227, 231, 246, 246, 252, 260, 272, 275, 282, 292, 301, 309, 316, 335, 338, 345, 360, 362, 414, 422, 429, 441, 465, 469, 529, 555, 556, 578, 590, 592, 604, 627, 660, 660, 741, 758, 775, 778, 792, 794, 797, 810, 819, 829, 833, 881, 884, 890]}, "(0, ζ, 0)": {"ζ = 0": [0, 0, 0, 73, 89, 91, 100, 119, 125, 129, 139, 143, 147, 148, 154, 171, 179, 181, 188, 195, 196, 201, 206, 218, 224, 242, 249, 252, 256, 267, 270, 283, 284, 291, 293, 318, 327, 340, 343, 358, 360, 386, 412, 413, 437, 457, 468, 474, 532, 545, 562, 571, 591, 594, 604, 633, 644, 656, 746, 760, 776, 778, 778, 789, 790, 801, 830, 832, 837, 862, 896, 903], "ζ = 1/4*": [33, 41, 65, 74, 86, 87, 109, 115, 119, 128, 137, 143, 146, 147, 161, 167, 176, 185, 186, 192, 195, 201, 210, 214, 236, 237, 248, 253, 260, 261, 275, 277, 278, 291, 292, 308, 315, 321, 359, 362, 369, 384, 413, 418, 444, 453, 469, 469, 538, 547, 561, 567, 592, 597, 608, 631, 643, 652, 747, 756, 776, 778, 782, 789, 793, 799, 833, 833, 840, 859, 896, 901], "ζ = 1/2": [59, 59, 72, 72, 98, 98, 110, 110, 119, 119, 136, 136, 147, 147, 168, 168, 175, 175, 190, 190, 201, 201, 215, 215, 237, 237, 245, 245, 261, 261, 271, 271, 287, 287, 298, 298, 306, 306, 367, 367, 377, 377, 416, 416, 454, 454, 462, 462, 546, 546, 562, 562, 596, 596, 621, 621, 646, 646, 750, 750, 777, 777, 786, 786, 796, 796, 833, 833, 850, 850, 898, 898]}, "(0, 0, ζ)": {"ζ = 0": [0, 0, 0, 73, 89, 90, 102, 117, 124, 129, 137, 147, 147, 148, 151, 171, 180, 181, 190, 194, 195, 201, 207, 217, 224, 242, 246, 250, 259, 267, 270, 282, 285, 291, 298, 320, 324, 342, 343, 347, 361, 400, 402, 415, 431, 463, 470, 472, 534, 545, 562, 570, 591, 596, 599, 633, 644, 655, 738, 773, 777, 777, 781, 790, 794, 801, 816, 830, 832, 874, 896, 902], "ζ = 1/4*": [34, 41, 64, 73, 85, 92, 109, 113, 118, 128, 138, 141, 144, 147, 160, 170, 175, 179, 188, 190, 199, 200, 210, 227, 230, 240, 242, 254, 256, 264, 271, 282, 285, 291, 296, 300, 313, 327, 348, 364, 366, 394, 408, 420, 434, 460, 465, 474, 539, 548, 560, 568, 594, 598, 604, 628, 641, 656, 737, 772, 777, 778, 781, 789, 793, 801, 820, 830, 837, 872, 896, 900], "ζ = 1/2": [55, 66, 71, 72, 94, 98, 111, 112, 119, 123, 132, 135, 144, 147, 165, 169, 174, 175, 190, 191, 196, 197, 227, 228, 232, 238, 244, 244, 255, 260, 271, 276, 284, 289, 297, 303, 303, 304, 354, 367, 382, 383, 416, 417, 440, 456, 467, 469, 544, 551, 561, 561, 599, 599, 610, 620, 636, 657, 737, 770, 778, 778, 781, 788, 792, 801, 823, 830, 843, 868, 896, 897]}}, "density_of_states": {"bin_width_cm-1": 50, "percent_of_modes": [0, 7, 11, 11, 9, 10, 7, 3, 6, 3, 3, 5, 5, 2, 1, 8, 5, 4, 0]}, "mean_frequency_cm-1": 397, "mean_frequency_by_element_cm-1": {"Sr": 136, "Al": 480, "Ge": 302, "O": 462}, "debye_temperature_of_the_mean_frequency_K": 762, "widest_gap_cm-1": 65, "branch_groups": [{"branches": 48, "range_cm-1": [0, 475], "kinetic_energy_percent": {"O": 52, "Sr": 25, "Al": 13}}, {"branches": 4, "range_cm-1": [529, 578], "kinetic_energy_percent": {"O": 76, "Al": 16}}, {"branches": 6, "range_cm-1": [590, 672], "kinetic_energy_percent": {"O": 51, "Al": 44}}, {"branches": 14, "range_cm-1": [737, 903], "kinetic_energy_percent": {"O": 77, "Al": 18}}], "zero_point_energy_meV_per_atom": 73.9, "vibrational_free_energy_meV_per_atom": {"50 K": 74, "100 K": 72, "200 K": 63, "298 K": 47, "600 K": -37, "1000 K": -203}, "vibrational_entropy_J_per_K_mol_atoms": {"50 K": 1.3, "100 K": 4.9, "200 K": 12.6, "298 K": 19.1, "600 K": 33.5, "1000 K": 45.5}, "isochoric_heat_capacity_J_per_K_mol_atoms": {"50 K": 3.0, "100 K": 7.9, "200 K": 14.3, "298 K": 18.1, "600 K": 22.6, "1000 K": 24.0}, "isochoric_specific_heat_at_298_K_J_per_g_K": 0.524, "mean_on_site_force_constant_N_per_m": {"Sr": 115, "Al": 457, "Ge": 613, "O": 259}, "rms_displacement_along_one_axis_at_298_K_Å": {"Sr": 0.086, "Al": 0.07, "Ge": 0.068, "O": 0.09}, "rms_displacement_along_one_axis_at_0_K_Å": {"Sr": 0.041, "Al": 0.044, "Ge": 0.036, "O": 0.058}, "rms_displacement_by_axis_at_298_K_Å": {"Sr": {"a": 0.082, "b": 0.088, "c": 0.088}, "Al": {"a": 0.074, "b": 0.069, "c": 0.068}, "Ge": {"a": 0.068, "b": 0.067, "c": 0.068}, "O": {"a": 0.084, "b": 0.093, "c": 0.093}}}, "ground_state": {"method": "r²SCAN", "program": "dft", "energy_above_hull_meV_per_atom": 0, "magnetic_order": "none"}, "notes_on_the_results": {"notes": ["The zone's boundary is listed only where a wave doubles the cell. The softest mode there has 47% of its kinetic energy on Sr, 28% on O and 20% on Ge. O moves furthest."]}, "run_times": {"this_property": ["r²SCAN single point, 73 runs (24 atoms, 32 k-points): 16 to 24 s each on 4 vCPUs (AMD EPYC), summing to 27 min.", "r²SCAN single point, 252 runs (48 atoms, 16 k-points): 10 to 26 s each on 16 vCPUs, summing to 72 min.", "r²SCAN DFPT permittivity and Born charges with their ground state (24 atoms, 24 k-points, further k-points of its own for the field's response): 33 s on 16 vCPUs (AMD EPYC).", "phonopy, phonon spectrum and thermal properties from given force constants (24 atoms): 15 s on 4 vCPUs (Intel Xeon).", "phonopy, phonon density of states from given force constants (24 atoms): 5 s on 4 vCPUs (Intel Xeon).", "phonopy, phonon dispersion from given force constants (24 atoms): 2 s on 4 vCPUs (Intel Xeon).", "Together these used 21 vCPU-hours."]}}